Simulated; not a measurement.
{"formula": "Fr2Pt3Te4", "space_group": "Fmmm", "property": "orbital make-up of the electronic states", "method": {"name": "r²SCAN+rVV10, with Löwdin's projections of the states", "program": "our DFT code", "known_error": "In our tests on 61 crystals, our DFT code and VASP agreed within 0.05 eV on a centre and 1 point on a share nine times in ten, but another choice of orbitals often changes a share by 10 to 60% of itself, and typically moves a centre by 0.1 eV, or by 0.3 for an early metal's d and 0.7 for a metal's p."}, "notes": ["Our DFT code projects the states on free atoms' orbitals, made orthogonal by Löwdin's method, and our own script averages over energy, so counts and shares are approximate.", "A shell's centre is the mean energy of the middle 80% of its filled states, over all its element's atoms, and its marks are the means around their 10% and 90% points. Its count includes its share of the bonds, so a formally empty shell has one too.", "Energies are from the valence-band top, and states are counted down to −12 eV, or −17 for Te 5s and Te 5p. A shell may have gaps between its marks, so its centre is a mean and needn't be a level. Weight in a distant band can pull a mark far out, and the centre too.", "The shares of the highest filled and the lowest empty state are means over any states that are degenerate with them. Those within 0.3 eV can differ, since a flatter band nearby can outweigh that state.", "The rest of the states lies in shells that aren't named, such as most elements' outer s, or in no orbital, as between the atoms. Most metals' empty p shells aren't projected on, so their neighbours' counts and shares take in part of that weight.", "These states are calculated without spin–orbit coupling, which would split Pt 5d and Te 5p.", "The remaining notes are on the crystal's structure and ground state.", "Nearly all the compounds of Fr from which the hull is built are copies of like elements' compounds, so a missing competing phase is likelier than usual.", "The gap in r²SCAN+rVV10 is typically 20 to 30% too narrow, by our tests."], "structure": {"cell": {"a": 6.99, "b": 12.182, "c": 14.314}, "sites": [["Fr", "8i", 0, 0, 0.3601], ["Pt", "4a", 0, 0, 0], ["Pt", "8e", 0.25, 0.25, 0], ["Te", "16m", 0, 0.1664, 0.1175]], "relaxed_in": "r²SCAN+rVV10", "starting_structure": "a guess, made by putting other elements into another crystal's structure, with its cell estimated from like compounds, by learned potentials and a fit to DFT's volumes"}, "values": {"filled_shells": {"Pt 5d": {"electrons_per_atom": 9.1, "centre_eV": -2.61, "lower_mark_eV": -4.8, "upper_mark_eV": -1.0}, "Te 5s": {"electrons_per_atom": 1.8, "centre_eV": -11.45, "lower_mark_eV": -12.6, "upper_mark_eV": -7.3}, "Te 5p": {"electrons_per_atom": 4.4, "centre_eV": -2.99, "lower_mark_eV": -5.4, "upper_mark_eV": -0.6}}, "shares_within_0.3_eV_of_the_valence_band_top_percent": {"Te 5p": 63, "Pt 5d": 34, "the rest": 3}, "shares_within_0.3_eV_of_the_conduction_band_bottom_percent": {"Te 5p": 47, "Pt 5d": 31, "Te 5s": 7, "the rest": 16}, "shares_of_the_highest_filled_state_percent": {"Te 5p": 57, "Pt 5d": 41, "the rest": 2}, "shares_of_the_lowest_empty_state_percent": {"Te 5p": 42, "Pt 5d": 31, "Te 5s": 8, "the rest": 20}}, "ground_state": {"method": "r²SCAN+rVV10", "program": "our DFT code", "energy_above_hull_meV_per_atom": 3, "magnetic_order": "none"}, "run_times": {"this_property": ["Our DFT code, r²SCAN+rVV10 single point with density of states (9 atoms, 5×5×5 k-mesh, 10×10×10 k-mesh for the density of states): 59 s on 16 vCPUs (Intel Xeon)."]}}